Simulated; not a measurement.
{"subject": "a clean grain boundary", "material": "IrAl (CsCl type)", "boundary": "Σ19 (331)[1-10] symmetric tilt boundary", "method": "Plane-wave PAW DFT in our DFT code, at 0 K, without vibrations or spin–orbit coupling. The cell is a periodic bicrystal of 72 atoms, with two equivalent boundaries about 13 Å apart. r²SCAN relaxed its atoms (to 0.01 eV/Å, from a shaken start in place of the program's test for saddles) and its third vector, with the other two held at r²SCAN's bulk lattice. The boundary's energy is the bicrystal's excess over the perfect crystal, on the same k-points in the plane. The work of separation is the energy to part one boundary into two faces in the same repeat, so it has no plastic work and no larger reconstruction. The faces are as the cut leaves them, and may keep part of the boundary. r²SCAN relaxed the faces on a coarser mesh, and their energy is on the bicrystal's. The values in PBEsol and RPBE are single points on r²SCAN's structures, scaled evenly to each method's own bulk volume. The bicrystal's mesh has 80 k-points, a Gaussian smearing of 0.15 eV is extrapolated to none, and the smooth cutoff's middle is 570 eV in r²SCAN, 450 eV in PBEsol and 450 eV in RPBE. The search for lower electronic states was on for these energies.", "search": "Potentials only proposed the structures. 2,596 trials, many with annealing, varied the grains' slide and the boundary's number of atoms, in repeats of up to 2 coincidence cells, at the crystal's own composition. Most ran on the learned potential NEP89, and the learned potential PET-MAD ranked the best. The first two searches, which were independent, ended on the same energy. r²SCAN relaxed 8 candidates, and this is the lowest that ended soundly, or the simplest within 0.003 J/m² plus 0.7% of it. The cut is the weakest that the potential found among 57 flat and wavy ones, with the two weakest compared in r²SCAN.", "lab_check": "Our energies of conducting compounds' boundaries have no lab check, as we found no usable measurement.", "our_tests": "These are of samples from all our crystals. Of 62 boundaries searched again, about three times as long and from other seeds, 4 fell by 3 to 5% in energy and no other by over 1%. In 30, grains 1.7 times as thick changed the energy by 1.3% on average (at most 6.5%), and the excess volume by 0.03 Å (10% of its mean). Relaxing 13 again, with no symmetry and the program's own tolerances and test for saddles, left 12 within 0.5%, while one grain of the other transformed. On six, VASP's r²SCAN was within 3% of our DFT code's in the work of separation, and in the energy within 4%, or 0.003 J/m² for a twin of 0.02.", "doubts": ["Its work of separation is an upper bound, as a larger repeat or a further search may find a weaker cut."], "geometry": {"relation": "The upper grain is the lower one turned by 180° about the boundary's normal.", "disorientation_deg": 26.5, "lower_grain's_directions": {"x": "[1-10]", "y": "[11-6]"}, "r²SCAN_lattice_constants_A": [2.994, 2.994, 2.994], "in_series": ["symmetric tilt about [1-10], at 153.5° (the tilt angle, which is 0° on (001))"]}, "boundary_energy_J_m2": {"r²SCAN": 1.665, "PBEsol": 1.626, "RPBE": 1.403}, "work_of_separation_J_m2": {"r²SCAN": 3.04, "PBEsol": 3.2, "RPBE": 2.48}, "agreement": "The methods agree on the sign of the boundary's energy, and span 16% of r²SCAN's value. The methods agree on the sign of the work of separation, and span 24% of r²SCAN's value.", "r²SCAN_form": {"about": "A bond joins unlike atoms within 3.24 Å, so any between like atoms go uncounted. An atom is disturbed if its nearest shells, of twelve or more atoms, lie, as a root mean square, over a tenth of the shortest bond from their places in either grain. A hole's radius is the distance from its middle to the nearest nucleus. Counts are for one boundary.", "excess_volume_A3_per_A2": 0.47, "repeat_in_coincidence_cells": 1, "repeat's_area_A2": 39.1, "the_boundary's_plane_is": "no mirror or glide plane", "disturbed_atoms_per_nm2": 38.4, "net_bonds_missing_per_nm2": 20.5, "bonds_cut_in_separation_per_nm2": 20.5, "shortest_distances_A": {"bicrystal": {"Al–Al": 2.63, "Al–Ir": 2.4, "Ir–Ir": 2.7}, "bulk": {"Al–Al": 2.99, "Al–Ir": 2.59, "Ir–Ir": 2.99}}, "roomiest_hole's_radius_A": {"bicrystal": 2.27, "bulk": 1.67}}, "r²SCAN_sites": {"about": "The 12 most disturbed of the boundary's unlike sites, and then the bulk's.", "columns": ["element", "height_over_the_boundary_A", "in_each_repeat", "bonds", "shortest_bond_A", "mean_bond_A", "voronoi_volume_A3", "bader_charge_e"], "rows": [["Al", 0.0, 1, 4, 2.52, 2.53, 17.5, 2.06], ["Ir", 0.86, 2, 6, 2.4, 2.51, 13.9, -2.25], ["Ir", 1.99, 2, 7, 2.5, 2.56, 14.4, -2.91], ["Al", 1.15, 2, 7, 2.56, 2.74, 16.3, 2.12], ["Al", 2.34, 2, 7, 2.46, 2.57, 13.9, 2.24], ["Al", 1.03, 2, 8, 2.43, 2.58, 13.4, 2.29], ["Ir", 1.13, 2, 8, 2.59, 2.66, 14.4, -2.21], ["Ir", 2.73, 2, 7, 2.49, 2.59, 14.1, -1.9], ["Al", 3.6, 2, 8, 2.5, 2.59, 13.7, 2.3], ["Ir", 4.05, 2, 8, 2.55, 2.63, 13.7, -2.16], ["Ir", 3.31, 2, 8, 2.49, 2.63, 13.9, -2.28], ["Al", 3.02, 2, 8, 2.4, 2.6, 13.3, 2.32], ["Ir", "bulk", null, 8, 2.59, 2.59, 13.4, -2.33], ["Al", "bulk", null, 8, 2.59, 2.59, 13.4, 2.33]]}, "r²SCAN_other_forms": [{"repeat_in_coincidence_cells": 2, "boundary_energy_J_m2": 1.662, "excess_volume_A3_per_A2": 0.43}, {"repeat_in_coincidence_cells": 2, "boundary_energy_J_m2": 1.674, "excess_volume_A3_per_A2": 0.42}], "r²SCAN_structure": {"about": "The relaxed bicrystal, in Cartesian Å. One boundary lies at z = 12.84, and the other at about 0.", "cell": [[4.234, 0.0, 0.0], [2.117, 9.227, 0.0], [0.0, 0.0, 25.67]], "atoms": ["Al 1.06 3.84 0.00", "Ir 2.14 1.73 0.86", "Al 0.05 0.20 1.03", "Ir 4.28 7.89 1.13", "Al 2.19 6.35 1.15", "Ir 4.35 5.10 1.99", "Al 2.25 3.69 2.34", "Ir 4.29 2.20 2.73", "Al 2.18 0.68 3.02", "Ir 2.19 8.43 3.31", "Al 4.32 7.01 3.60", "Ir 2.21 5.60 4.05", "Al 4.32 4.14 4.35", "Ir 2.19 2.67 4.74", "Al 4.31 1.21 5.01", "Ir 4.31 8.97 5.40", "Al 2.20 7.52 5.73", "Ir 4.32 6.08 6.07", "Al 2.20 4.61 6.42", "Ir 4.32 3.15 6.76", "Al 2.20 1.71 7.10", "Ir 0.08 0.26 7.44", "Al 4.31 8.01 7.83", "Ir 2.19 6.56 8.09", "Al 4.32 5.09 8.48", "Ir 2.21 3.63 8.78", "Al 4.32 2.22 9.23", "Ir 2.19 0.79 9.52", "Al 2.18 8.54 9.81", "Ir 4.29 7.03 10.11", "Al 2.25 5.53 10.50", "Ir 4.35 4.13 10.84", "Al 2.19 2.88 11.69", "Ir 4.28 1.33 11.71", "Al 4.28 9.03 11.81", "Ir 2.14 7.50 11.97", "Al 5.29 5.39 12.84", "Ir 4.22 7.50 13.70", "Al 6.30 9.03 13.87", "Ir 2.08 1.33 13.96", "Al 4.16 2.88 13.98", "Ir 2.00 4.13 14.83", "Al 4.10 5.53 15.18", "Ir 2.06 7.03 15.56", "Al 4.17 8.54 15.86", "Ir 4.16 0.79 16.15", "Al 2.04 2.22 16.44", "Ir 4.14 3.63 16.89", "Al 2.03 5.09 17.19", "Ir 4.16 6.56 17.58", "Al 2.04 8.01 17.85", "Ir 2.04 0.26 18.23", "Al 4.15 1.71 18.57", "Ir 2.03 3.15 18.91", "Al 4.15 4.61 19.25", "Ir 2.03 6.08 19.60", "Al 4.15 7.52 19.94", "Ir 6.27 8.97 20.28", "Al 2.04 1.21 20.66", "Ir 4.16 2.67 20.93", "Al 2.03 4.14 21.32", "Ir 4.14 5.60 21.62", "Al 2.04 7.01 22.07", "Ir 4.16 8.43 22.36", "Al 4.17 0.68 22.65", "Ir 2.06 2.20 22.94", "Al 4.10 3.69 23.33", "Ir 2.00 5.10 23.68", "Al 4.16 6.35 24.52", "Ir 2.08 7.89 24.54", "Al 2.07 0.20 24.64", "Ir 4.22 1.73 24.81"]}, "run_times": ["search for the boundary's low forms, on the learned potential NEP89 (in LAMMPS) and the learned potential PET-MAD, 4 runs: 746 to 1,061 s each on 16 vCPUs (AMD EPYC).", "r²SCAN relaxation of the bulk, in our DFT code (2 atoms): 16 s on 16 vCPUs (AMD EPYC).", "r²SCAN relaxation of one form of the boundary, with single points of it and of the perfect crystal, in our DFT code, 4 runs (140 to 144 atoms): 332 to 438 s each on 32 vCPUs (AMD EPYC).", "r²SCAN relaxation of one form of the boundary, with single points of it and of the perfect crystal, in our DFT code, 4 runs (68 to 72 atoms): 181 to 395 s each on 16 vCPUs (AMD EPYC).", "r²SCAN single points of the bicrystal and the perfect crystal, in our DFT code (72 atoms): 807 s on 16 vCPUs (AMD EPYC).", "search for the weakest cut, on the learned potential PET-MAD (72 atoms): 89 s on 16 vCPUs (AMD EPYC).", "r²SCAN relaxation and single point of the cleaved cell, in our DFT code, 2 runs (72 atoms): 1,295 to 1,471 s each on 16 vCPUs (AMD EPYC).", "PBEsol relaxation of the bulk, in our DFT code (2 atoms): 14 s on 16 vCPUs (AMD EPYC).", "PBEsol single points of the bicrystal and the perfect crystal, in our DFT code (72 atoms): 348 s on 16 vCPUs (Intel Xeon).", "PBEsol single point of the cleaved cell, in our DFT code (72 atoms): 349 s on 16 vCPUs (AMD EPYC).", "RPBE relaxation of the bulk, in our DFT code (2 atoms): 12 s on 16 vCPUs (AMD EPYC).", "RPBE single points of the bicrystal and the perfect crystal, in our DFT code (72 atoms): 317 s on 16 vCPUs (AMD EPYC).", "RPBE single point of the cleaved cell, in our DFT code (72 atoms): 425 s on 16 vCPUs (AMD EPYC).", "r²SCAN single points of the bicrystal and the perfect crystal, in our DFT code, 2 runs (140 atoms): 1,182 to 1,333 s each on 32 vCPUs (AMD EPYC)."]}